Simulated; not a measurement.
{"property": "ideal shear strength", "host": "HfSi2", "host_structure": "C49", "load": "shear on (0 1 0) along [0 0 1]", "series": ["Ideal strengths of C49 HfSi2", "The ideal strength of C49 crystals in shear on (0 1 0) along [0 0 1]"], "definition": "The crystal's (0 1 0) planes, whose normal is z, are sheared evenly towards [0 0 1], which is x, with its atoms and the other five stresses relaxed. The ideal strength is the first peak of the true stress against the engineering strain, along a path that keeps the cell's periodicity and the symmetry that the load leaves. It is an upper bound for a crystal with no defects, and real ones usually fail far below it.", "method": "r²SCAN, PBEsol and RPBE each relaxed the crystal and followed its own path, in VASP 6.6.1 (a patched build), in a cell of 6 atoms with 1,280 k-points and Methfessel–Paxton smearing of 0.2 eV. All values are from plane waves to 600 eV and the PAW datasets Hf_sv_GW and Si. Stresses were corrected for the basis's Pulay stress. An optimiser of ours relaxed whatever the load's symmetry leaves free, until what was left should change the stress by about 1% or 0.02 GPa, though a point, even the peak, can be some 6% high where the crystal is about to give way. The highest point was then nudged, within that symmetry, and relaxed again more tightly. A fall of under 2% or 0.12 GPa isn't counted as a peak. The peak is the highest calculated point, so its strain can be off by half a step, and its stress can be about 2% low. The runs had no spin, and at the highest stress a start from parallel moments found no lower state. r²SCAN's path was tested near its highest stress, and further back if it was unstable there. The test took the phonons by finite displacements (Phonopy), at the 4 wavevectors of a supercell of 24 atoms with 120 k-points, and long waves in every direction from the elastic constants under that stress. It misses instabilities at other wavevectors, and any that has healed by that strain. Wavevectors are in the conventional cell's reciprocal vectors. There is no spin–orbit coupling, zero-point motion or temperature.", "known_errors": "On the cases calculated so far, the main method missed its check against published measurements, most of them taken from abstracts or at second hand: a crystal's lowest limit in shear differed from the stress at an indenter's first pop-in by 38% (1.9 GPa) at the median of 22 crystals, and was the higher in 12, and the order was right in 83% of the pairs whose measurements differ by over 30%. In a sample of cases, a finer k-mesh with less smearing moved most peaks by under 1%, but several metals' by up to 7%. Where a curve pauses, the mesh can also decide whether that pause counts as the first peak, and so change the value severalfold. Single points in a second code, our DFT code, on the same structures gave most peak stresses within 2%, and all over 1 GPa within 6%. A metal's first slope is less certain than its peak. ", "peak_stress_GPa": {"r2SCAN": 15.5, "PBEsol": 15.2, "RPBE": 13.4}, "agreement": "The methods span 2.1 GPa, or 14% of their mean size.", "strain_at_the_peak_percent": {"r2SCAN": 17.5, "PBEsol": 19.2, "RPBE": 17.5}, "how_the_path_ends": {"r2SCAN, PBEsol and RPBE": "The stress passes through a smooth peak."}, "earlier_instability": "In r²SCAN no tested phonon or long wave is clearly unstable at a strain of 17.5%, where the stress is 100% of its highest.", "peak_stress_over_modulus_under_this_load_r2SCAN": 0.138, "unstrained_crystal": {"space_group": "Cmcm (63)", "conventional_cell_to_which_the_indices_refer": {"r2SCAN": {"a_ang": 3.656, "b_ang": 14.596, "c_ang": 3.642}, "PBEsol": {"a_ang": 3.654, "b_ang": 14.371, "c_ang": 3.639}, "RPBE": {"a_ang": 3.704, "b_ang": 14.72, "c_ang": 3.676}}, "modulus_under_this_load_from_the_elastic_constants_r2SCAN_GPa": 112, "the_same_from_a_parabola_through_the_path's_first_three_points_r2SCAN_GPa": 113, "structure_r2SCAN": {"cell_ang": [[0.0, 1.828, -7.298], [0.0, 1.828, 7.298], [3.642, 0.0, 0.0]], "atoms_ang": ["Hf 0.910 1.828 -5.754", "Hf 2.731 1.828 5.754", "Si 0.910 1.828 3.646", "Si 2.731 1.828 -3.646", "Si 0.910 1.828 -0.774", "Si 2.731 1.828 0.774"]}}, "path_r2SCAN": {"columns": ["strain_percent", "stress_GPa", "energy_meV_per_atom", "volume_change_percent", "strain_along_z_percent", "the_Hf–Si_bond_that_stretches_most_ang"], "rows": ["0.0 | 0.0 | 0.0 | 0.0 | 0.0 | 2.785", "1.4 | 1.58 | 1.1 | 0.0 | 0.0 | 2.8", "3.5 | 3.94 | 7.0 | 0.2 | 0.1 | 2.825", "7.0 | 7.82 | 27.8 | 0.6 | 0.4 | 2.875", "10.5 | 11.4 | 61.8 | 1.4 | 0.9 | 2.936", "14.0 | 14.3 | 107.2 | 2.3 | 1.7 | 3.028", "17.5 | 15.5 | 159.8 | 3.3 | 2.6 | 3.185", "19.2 | 15.3 | 186.8 | 3.9 | 3.2 | 3.288", "21.0 | 14.5 | 213.4 | 4.5 | 4.0 | 3.409"]}, "tests_of_stability_r2SCAN": {"columns": ["strain_percent", "lowest_phonon", "stiffness_of_the_softest_long_wave_GPa"], "rows": ["17.5 | 0.41i THz at q = (0, 1, 0) | 0.6"]}, "path_PBEsol_strain_percent_and_stress_GPa": "0.0 0.0; 1.4 1.61; 3.5 3.99; 7.0 7.87; 10.5 11.3; 14.0 13.8; 17.5 15.2; 19.2 15.2; 20.1 15.0; 21.0 14.5", "path_RPBE_strain_percent_and_stress_GPa": "0.0 0.0; 1.4 1.37; 3.5 3.44; 7.0 6.83; 10.5 9.94; 14.0 12.3; 17.5 13.4; 19.2 13.4; 21.0 12.6", "at_the_highest_stress_r2SCAN": {"space_group": "C2/m (12)", "stresses_xx_yy_zz_yz_xz_xy_GPa_tension_positive": [-0.01, 0.0, 0.0, 0.0, 15.5, 0.0], "bonds_in_the_cell_with_their_lengths_unstrained_and_here_ang": ["2 Hf–Si: 2.79 to 3.19", "1 Si–Si: 2.39 to 2.57", "4 Hf–Si: 2.69 to 2.79", "4 Hf–Si: 2.79 to 2.84", "2 Si–Si: 2.58 to 2.61", "4 Hf–Si: 2.95 to 2.98", "2 Si–Si: 2.58 to 2.58", "4 Hf–Si: 2.69 to 2.61", "2 Hf–Si: 2.79 to 2.66", "1 Si–Si: 2.39 to 2.27"], "structure": {"cell_ang": [[-1.277, 1.819, -7.49], [1.277, 1.819, 7.49], [3.685, 0.0, 0.0]], "atoms_ang": ["Hf -0.123 1.819 -5.938", "Hf 3.808 1.819 5.938", "Si 1.550 1.819 3.691", "Si 2.135 1.819 -3.691", "Si 0.823 1.819 -0.784", "Si 2.862 1.819 0.784"]}}, "run_times": ["r²SCAN relaxation of the crystal, in VASP (6 atoms): 1,056 s on 32 vCPUs (AMD EPYC).", "r²SCAN relaxations along the path, in VASP, 2 runs (6 atoms): 1,465 to 1,521 s each on 32 vCPUs (Intel Xeon).", "r²SCAN single point at the peak, and a trial of moments, in VASP (6 atoms): 646 s on 32 vCPUs (AMD EPYC).", "r²SCAN phonons and stiffness of the unstrained crystal, in VASP (36 atoms): 3,408 s on 32 vCPUs (Intel Xeon).", "r²SCAN phonons and stiffness of the strained crystal, in VASP (24 atoms): 4,522 s on 32 vCPUs (AMD EPYC).", "PBEsol relaxation of the crystal, in VASP (6 atoms): 187 s on 32 vCPUs (Intel Xeon).", "PBEsol relaxations along the path, in VASP (6 atoms): 816 s on 32 vCPUs (AMD EPYC).", "RPBE relaxation of the crystal, in VASP (6 atoms): 178 s on 32 vCPUs (AMD EPYC).", "RPBE relaxations along the path, in VASP (6 atoms): 1,186 s on 32 vCPUs (AMD EPYC)."]}